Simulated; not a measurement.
{"series": "The (111) films of NiAl (CsCl type) with both faces ending in Al, with F on the upper face", "what_changes": "the thickness", "about": "These values are gathered from the members' own records, and the series may have further members that aren't given here. A pair of members is compared in the methods that have both. The methods disagree on it if two put it in opposite orders, each by more than any stated margin, and it's otherwise too close to tell if one is within that margin. Signs are counted likewise. A percentage is null where the mean size is within the margin. Agreement between methods doesn't show that they're right.", "quantities": [{"quantity": "the ballistic conductance per area along [10-1], in 1/(fΩ m²)", "methods_and_checks": ["Plane-wave DFT in VASP, for perfect, free-standing cuts through the crystal, relaxed in r²SCAN, and scaled to each other method's lattice. The cover has one atom in each repeat of the bare film, or 7.1 per nm². It's perfectly ordered, so it changes the bands but scatters nothing. Its atoms lie 4.0 Å apart, in rows that are 3.5 Å apart and run at 60° to [10-1] and 30° to [1-21]. Sizes are nominal. The ballistic conductance counts the open channels at 300 K, and isn't a resistivity. It hasn't been checked against measurements."], "members": [{"member": "0.74 nm, of Al5Ni4F", "r²SCAN": 0.867, "PBEsol": 0.902, "RPBE": 0.895}, {"member": "1.07 nm, of Al7Ni6F", "r²SCAN": 0.641, "PBEsol": 0.671, "RPBE": 0.665}], "agreement": {"margin": 0.03, "all methods": {"on_each_member's_sign": {"agree": 2, "disagree": 0}, "on_each_pair's_order": {"agree": 1, "disagree": 0}}, "PBEsol against r²SCAN": {"on_each_member's_sign": {"agree": 2, "disagree": 0}, "on_each_pair's_order": {"agree": 1, "disagree": 0}, "mean_difference": 0.0325, "mean_absolute_difference_as_percent_of_the_mean_size": 4.3, "mean_absolute_difference_in_changes_between_members_as_percent_of_their_mean_size": 2.2}, "RPBE against r²SCAN": {"on_each_member's_sign": {"agree": 2, "disagree": 0}, "on_each_pair's_order": {"agree": 1, "disagree": 0}, "mean_difference": 0.026, "mean_absolute_difference_as_percent_of_the_mean_size": 3.4, "mean_absolute_difference_in_changes_between_members_as_percent_of_their_mean_size": 1.8}}}, {"quantity": "the ballistic conductance per area along [1-21], in 1/(fΩ m²)", "methods_and_checks": ["Plane-wave DFT in VASP, for perfect, free-standing cuts through the crystal, relaxed in r²SCAN, and scaled to each other method's lattice. The cover has one atom in each repeat of the bare film, or 7.1 per nm². It's perfectly ordered, so it changes the bands but scatters nothing. Its atoms lie 4.0 Å apart, in rows that are 3.5 Å apart and run at 60° to [10-1] and 30° to [1-21]. Sizes are nominal. The ballistic conductance counts the open channels at 300 K, and isn't a resistivity. It hasn't been checked against measurements."], "members": [{"member": "0.74 nm, of Al5Ni4F", "r²SCAN": 0.89, "PBEsol": 0.93, "RPBE": 0.919}, {"member": "1.07 nm, of Al7Ni6F", "r²SCAN": 0.649, "PBEsol": 0.68, "RPBE": 0.673}], "agreement": {"margin": 0.03, "all methods": {"on_each_member's_sign": {"agree": 2, "disagree": 0}, "on_each_pair's_order": {"agree": 1, "disagree": 0}}, "PBEsol against r²SCAN": {"on_each_member's_sign": {"agree": 2, "disagree": 0}, "on_each_pair's_order": {"agree": 1, "disagree": 0}, "mean_difference": 0.0355, "mean_absolute_difference_as_percent_of_the_mean_size": 4.6, "mean_absolute_difference_in_changes_between_members_as_percent_of_their_mean_size": 3.7}, "RPBE against r²SCAN": {"on_each_member's_sign": {"agree": 2, "disagree": 0}, "on_each_pair's_order": {"agree": 1, "disagree": 0}, "mean_difference": 0.0265, "mean_absolute_difference_as_percent_of_the_mean_size": 3.4, "mean_absolute_difference_in_changes_between_members_as_percent_of_their_mean_size": 2.1}}}, {"quantity": "the adsorption energy over half a molecule, in eV", "methods_and_checks": ["Plane-wave DFT in VASP, for perfect, free-standing cuts through the crystal, relaxed in r²SCAN, and scaled to each other method's lattice. The cover has one atom in each repeat of the bare film, or 7.1 per nm². It's perfectly ordered, so it changes the bands but scatters nothing. Its atoms lie 4.0 Å apart, in rows that are 3.5 Å apart and run at 60° to [10-1] and 30° to [1-21]. Sizes are nominal. The ballistic conductance counts the open channels at 300 K, and isn't a resistivity. It hasn't been checked against measurements."], "members": [{"member": "0.74 nm, of Al5Ni4F", "r²SCAN": -4.55, "PBEsol": -4.27, "RPBE": -4.21}, {"member": "1.07 nm, of Al7Ni6F", "r²SCAN": -4.46, "PBEsol": -4.2, "RPBE": -4.13}], "agreement": {"margin": 0.03, "all methods": {"on_each_member's_sign": {"agree": 2, "disagree": 0}, "on_each_pair's_order": {"agree": 1, "disagree": 0}}, "PBEsol against r²SCAN": {"on_each_member's_sign": {"agree": 2, "disagree": 0}, "on_each_pair's_order": {"agree": 1, "disagree": 0}, "mean_difference": 0.27, "mean_absolute_difference_as_percent_of_the_mean_size": 6.0, "mean_absolute_difference_in_changes_between_members_as_percent_of_their_mean_size": 22.2}, "RPBE against r²SCAN": {"on_each_member's_sign": {"agree": 2, "disagree": 0}, "on_each_pair's_order": {"agree": 1, "disagree": 0}, "mean_difference": 0.335, "mean_absolute_difference_as_percent_of_the_mean_size": 7.4, "mean_absolute_difference_in_changes_between_members_as_percent_of_their_mean_size": 11.1}}}]}